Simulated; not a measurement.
{"reaction": "B(CH3)3 + PH3 → CH3B(CH3)PH2 + CH4", "what": "Protolysis in the gas: the PH2 of PH3 takes the place of CH3 on B, and that leaves with its H.", "about": "One reaction of two uncharged molecules in the gas. The first is a precursor for atomic layer or chemical vapour deposition, a fragment of one or the product of its earlier exchanges, and the other a co-reactant, etchant, by-product or radical that it may meet. Such reactions run where doses overlap, and are only analogues of those on a surface. The reaction was listed by rule, so the same pair may react faster in another way, and its molecules may never have been made. Each is taken as a monomer, though some, such as BH3 and many of Al's, dimerise. Formulas show which atoms are joined, and no multiple bonds.", "method": {"program": "PySCF 2.15.1, in Gaussian basis sets with density fitting. Elements beyond Kr have scalar-relativistic core potentials, and lighter ones no relativity.", "search": "The learned potential OrbMol-v2 searched each molecule's shapes, conformers and spins. It sought the path from random guesses with the bonds half made, and by drawing the free molecules together, and followed each saddle down on both sides. Isomers of one complex are taken to interconvert freely.", "structures": "The lowest few forms of each molecule and the lowest path's saddles were relaxed in ωB97X-D3(BJ), in def2-TZVP with def2-SVP on C and H. So were that path's intermediates, and the reactants' complex and the deepest one where the potential binds them by over 34 kJ/mol, in one whole spin. That functional also gave the harmonic vibrations (by finite differences), the dipoles, the Mayer bond orders and the Hirshfeld charges, whose free atoms are spherical, spin-restricted Hartree–Fock ones.", "energies": "Single points on those structures in def2-TZVPD, with no counterpoise correction. ωB97M-V is the main method, and each molecule has the spin that is lowest in it. Open shells are unrestricted, and so is a singlet saddle, pair's complex or molecule with a partly filled d shell, where ωB97X-D3(BJ) finds that lower. Those states were tested for stability only in that functional, from which the others start. The d⁰ molecules of Cr, Ru and Os were tested too, unless a doubt says otherwise, but are taken as open shells only where all four functionals prefer that by 8 kJ/mol or more, since exact exchange favours it. Other singlet molecules are restricted and untested. r²SCAN has no exact exchange, and usually puts barriers too low. Spin–orbit coupling is left out, but for the levels of free O, OH and halogen atoms, which are from separate first-order PBE0 runs in our DFT code.", "CCSD(T)": "On restricted Hartree–Fock orbitals with a frozen core, in def2-TZVPP, plus MP2's change on going to def2-QZVPP. It isn't extrapolated to a complete basis. Transition metals' outer s and p shells, and the d shells of Ga to Br and In to I, are correlated in these valence bases with no counterpoise correction, which overbinds their saddles and complexes (by up to 26 kJ/mol, or 39%, in a few tests in MP2).", "thermal_terms": "Ideal gases at 1 bar, of rigid rotors with unscaled harmonic vibrations, each in one conformer. The entropy of modes under about 100 cm⁻¹ is damped by Grimme's formula. All the methods share these terms.", "rates": "Transition-state theory from the free reactants over each saddle, with Eckart's tunnelling. That is in series with their meeting, as hard spheres 5 Å across, and with the products' parting, by detailed balance with such a meeting (or for a single product, with its falling apart at kT/h). They're forward rates, in the limit of high pressure, with any complex in a steady state. An error of 10 kJ/mol changes one eightfold at 300 °C. The shared entropies' error can be tenfold too, and isn't in the spread."}, "known_errors": ["Against measurements on small molecules, ωB97M-V missed three of our five marks. Its reaction enthalpies are off by 7 kJ/mol on average (8%) in 27 cases with no transition metal, which passed, and by 20 (24%) in 14 with one, which missed. Its 16 rates of abstraction are off threefold on average, which passed. Its 12 other rates are off twentyfold, and their changes between like cases by 106%, which missed. The worst are its only two of transition metals: Ti(NMe2)4 with NH3 is ten million times too slow, for no known reason, and Fe(CO)4 with H2, which changes spin, 20,000 times too fast. Its 20 activation energies are off by 7 kJ/mol (42%), which missed. In that order CCSD(T), which lacks that Ti case, is off by 6%, 16%, elevenfold, eightfold and 21%. Four more cases have no calculated rate. Nearly all the rates are of silanes and germanes, and none is of Mo, W, Ru, Rh or Ir, nor of an exchange between centres, a silylation, an addition to an oxo or a transfer of O.", "In 47 random cases with a rate, most of them small, a separate search from other random starts gave one over ten times higher in 1 (2%), by 300,000 times, and over ten times lower in 2.", "DFT refines only the potential's lowest saddle for a stage, unless that fails. "], "molecules": {"B(CH3)3": {"spin": "singlet", "reacting_bonds": ["B–C 1.58 Å, order 1.19"], "charges_e": ["B +0.20"], "dipole_D": 0.02, "symmetry_number": 6}, "PH3": {"spin": "singlet", "reacting_bonds": ["H–P 1.42 Å, order 0.98"], "dipole_D": 0.72, "symmetry_number": 3}, "CH3B(CH3)PH2": {"spin": "singlet", "reacting_bonds": ["B–P 1.90 Å, order 1.20"], "charges_e": ["B +0.13"], "dipole_D": 1.31, "symmetry_number": 1}, "CH4": {"spin": "singlet", "reacting_bonds": ["H–C 1.10 Å, order 1.00"], "dipole_D": 0.0, "symmetry_number": 12}}, "reaction_enthalpy_at_298_K_kJ_mol": {"ωB97M-V": -14.1, "PW6B95-D3(BJ)": -20.6, "PBE0-D3(BJ)": -22.5, "r²SCAN-D4": -23.0, "CCSD(T)": -18.9, "range": "8.9 kJ/mol, 45% of their mean size", "signs": "agree"}, "of_which_zero_point_kJ_mol": 6.7, "reaction_entropy_at_298_K_J_mol_K": -1.9, "ωB97M-V_reaction_free_energy_at_1_bar_kJ_mol": {"100 °C": -13.8, "200 °C": -14.3, "300 °C": -15.0, "400 °C": -15.7}, "paths": [{"whole_spin": "singlet", "tries": 128, "path": "The lowest found. A lower one may exist.", "stages": [{"saddle_between": "the reactants' complex and the products' complex, by descents on the potential, whose saddle is like this one", "imaginary_mode_cm-1": "1007i", "enthalpy_over_the_free_reactants_at_298_K_kJ_mol": {"ωB97M-V": 118.7, "PW6B95-D3(BJ)": 108.1, "PBE0-D3(BJ)": 90.6, "r²SCAN-D4": 94.5, "CCSD(T)": 115.4, "range": "28.1 kJ/mol, 27% of their mean size", "signs": "agree"}, "of_which_zero_point_kJ_mol": 12.1, "entropy_at_298_K_J_mol_K": -168.6, "parting": ["B–C 1.77 Å, order 0.76", "H–P 1.77 Å, order 0.38"], "forming": ["B–P 2.09 Å, order 0.71", "H–C 1.45 Å, order 0.32"], "other_bonds_between_the_two": ["B–H 1.30 Å, order 0.28"], "charge_on_the_first_reactants_atoms_e": -0.1, "structure_Å": "C 0.00 0.00 0.00; H 1.07 0.11 0.24; H -0.26 -1.06 0.17; H -0.56 0.60 0.74; B -0.28 0.50 -1.49; C -0.01 2.02 -1.93; H 1.06 2.26 -1.82; H -0.57 2.73 -1.30; H -0.28 2.23 -2.98; C 0.62 -0.55 -2.60; H 1.62 -0.22 -2.26; H 0.54 -0.33 -3.67; H 0.54 -1.63 -2.43; P -2.34 0.25 -1.74; H -2.54 -1.15 -1.70; H -0.79 -0.33 -2.36; H -2.55 0.36 -3.14"}]}], "rates": {"°C": [100, 200, 300, 400], "log10_rate_constant_cm3_per_molecule_and_s": {"ωB97M-V": [-31.4, -27.7, -25.2, -23.4], "PW6B95-D3(BJ)": [-29.9, -26.6, -24.3, -22.6], "PBE0-D3(BJ)": [-27.5, -24.6, -22.7, -21.3], "r²SCAN-D4": [-28.0, -25.0, -23.0, -21.6], "CCSD(T)": [-30.9, -27.4, -24.9, -23.2], "range": [3.9, 3.1, 2.5, 2.1]}, "ωB97M-V_log10_chance_per_collision": [-22.1, -18.4, -16.0, -14.3], "ωB97M-V_limited_at_300_°C_by": "a saddle", "ωB97M-V_tunnelling_factor_at_the_highest_saddle": [2.1, 1.5, 1.3, 1.2]}, "run_times": ["search over shapes, conformers and spins, with the learned potential OrbMol-v2, 4 runs (4 to 13 atoms): 9 to 25 s each on 4 vCPUs (AMD EPYC, Intel Xeon).", "ωB97X-D3(BJ) relaxations and vibrations, and single points in four functionals, in PySCF, 4 runs (4 to 13 atoms): 15 to 285 s each on 4 vCPUs (AMD EPYC, Intel Xeon).", "search for a reaction's path, with the learned potential OrbMol-v2, 2 runs (17 atoms): 557 to 581 s each on 16 vCPUs (AMD EPYC).", "ωB97X-D3(BJ) saddle search and vibrations, and single points in four functionals, in PySCF (17 atoms): 416 s on 8 vCPUs (AMD EPYC).", "CCSD(T) in a triple-zeta basis, and MP2 in that and a quadruple-zeta one, in PySCF (17 atoms): 1,051 s on 16 vCPUs (AMD EPYC).", "CCSD(T) in a triple-zeta basis, and MP2 in that and a quadruple-zeta one, in PySCF, 2 runs (12 to 13 atoms): 250 to 343 s each on 8 vCPUs (AMD EPYC).", "CCSD(T) in a triple-zeta basis, and MP2 in that and a quadruple-zeta one, in PySCF, 2 runs (4 to 5 atoms): 7 s each on 4 vCPUs (AMD EPYC)."]}